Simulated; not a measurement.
{"property": "segregation of a dopant, solute or vacancy to a planar fault", "host": "Al3Sc", "host_structure": "L1₂", "fault": "coherent twin boundary on (1 1 1)", "guest": "Cu on a site of Al", "series": ["Guests on sites of Al at the coherent twin boundary on (1 1 1) in L1₂ Al3Sc"], "definition": "A segregation energy is that of the cell with the guest at a site, less that with it at the reference, 7.1 Å from the fault's middle. A negative one means that the fault binds the guest. The crystal is mirrored across the boundary.", "method": "r²SCAN in VASP 6.6.1, with plane waves and PAW, in a fixed periodic cell of 168 sites, in which the faults lie 16 Å apart and the guest 10.0 Å from its images. The learned potential PET-MAD, which knows no charge, relaxed 12 starts, with the guest or its neighbours pushed off each site. r²SCAN relaxed every atom, from each ideal site, with no shake to break a start's symmetry. It took the PAW files Sc_sv, Al and Cu, and our own optimiser moved the atoms. Any Bader charges are critic2's, on VASP's grid, and any moments are within the PAW spheres. The plane waves had a cutoff of 370 eV, with Gaussian smearing of 0.2 eV, and energies are taken to zero width. It was relaxed on 3×3×1 k-points, and its energy is on 7×7×2. Each final structure was run with and without spin, on the coarser mesh, and the lower state kept. PBEsol and RPBE repeated the main sites as single points on r²SCAN's structures, at 370 and 370 eV. The structures were scaled by 0.997 for PBEsol and 1.012 for RPBE, which brings the pure host to that functional's own volume. There is no spin–orbit coupling, and no vibration or temperature. Neighbours are listed out to 3.52 Å, or to 1.22 times the nearest one's distance if that is more. The clean fault's and the perfect crystal's values are from smaller cells, with their own meshes and cutoffs.", "known_errors": "These segregation energies haven't been checked against measurements. Wider or longer cells, or denser k-meshes, moved the energies of ten substitutional solutes in nonmagnetic elemental metals by 0.005 eV (5%) on average, and at most by 0.02. Larger cells weren't tried in compounds. A search with three times the starts and no symmetry changed one of 13 cases drawn at random, none of them an interstitial, by over 0.01 eV. That was Ni in TiN, by 0.06, which can leave its site in several directions. A metal's expansion is an estimate, corrected by the finer mesh's stress and a guessed stiffness, and can differ by 0.05 Å from its relaxed structure's. Any checks and tests that are quoted were made in another program, our DFT code, on like cells. On six nonmagnetic solutes in metals, the two programs' segregation energies differed on average by 0.005 eV (6%) in r²SCAN, and 0.006 (9%) in PBEsol and RPBE.", "segregation_energy_on_the_site_nearest_the_fault's_middle_eV": {"r2SCAN": -0.117, "PBEsol": -0.107, "RPBE": -0.093}, "agreement": "The methods agree on the sign. They span 0.024, or 23% of their mean size.", "sites": [{"height_ang": 0.0, "segregation_energy_eV": {"r2SCAN": -0.117, "PBEsol": -0.107, "RPBE": -0.093}, "r2SCAN": {"without_the_guest": {"neighbours_ang": "2 Al at 2.743, 4 Al at 2.854, 2 Sc at 2.891, 2 Sc at 2.913, 2 Al at 3.035"}, "neighbours_ang": "2 Al at 2.645, 4 Al at 2.781, 2 Sc at 2.918, 2 Sc at 2.940, 2 Al at 3.018", "move_off_the_site_ang": 0.04, "bader_charge_e": -1.1, "segregation_on_the_coarser_mesh_eV": -0.106}}, {"height_ang": -2.34, "segregation_energy_eV": {"r2SCAN": 0.034, "PBEsol": 0.032, "RPBE": 0.034}, "r2SCAN": {"without_the_guest": {"neighbours_ang": "2 Al at 2.854, 2 Sc at 2.877, 2 Al at 2.884, 4 Al at 2.889, 2 Sc at 2.889"}, "neighbours_ang": "2 Al at 2.792, 2 Al at 2.810, 2 Al at 2.820, 2 Al at 2.830, 1 Sc at 2.892, 1 Sc at 2.912, 2 Sc at 2.917", "move_off_the_site_ang": 0.02, "bader_charge_e": -0.9, "segregation_on_the_coarser_mesh_eV": 0.055}}, {"height_ang": -4.7, "segregation_energy_eV": {"r2SCAN": 0.007}, "r2SCAN": {"without_the_guest": {"neighbours_ang": "2 Al at 2.884, 6 Al at 2.890, 3 Sc at 2.890, 1 Sc at 2.898"}, "neighbours_ang": "2 Al at 2.812, 4 Al at 2.820, 2 Al at 2.826, 3 Sc at 2.919, 1 Sc at 2.926", "move_off_the_site_ang": 0.01, "bader_charge_e": -0.9, "segregation_on_the_coarser_mesh_eV": 0.008}}, {"height_ang": -7.06, "role": "the reference", "stands_at_eV": 0.0, "r2SCAN": {"without_the_guest": {"neighbours_ang": "3 Sc at 2.888, 8 Al at 2.889, 1 Sc at 2.896"}, "neighbours_ang": "4 Al at 2.810, 4 Al at 2.832, 1 Sc at 2.909, 2 Sc at 2.918, 1 Sc at 2.924", "move_off_the_site_ang": 0.02, "bader_charge_e": -0.9}}], "change_in_the_fault's_energy_for_each_percent_of_those_sites_mJ_per_m2": {"about": "It's an estimate for dilute guests spread at random, with no segregation. One part sums the energies on the 3 atomic planes of Al nearest the fault, and is uncertain by about 0.3, from the reference alone. The other is from the fault's own stress, as each per cent changes the lattice by −0.055%, taken as alike along all axes.", "r2SCAN": 0.2, "its_parts": {"from_the_sites": -0.8, "from_the_lattice": 1.0}}, "relaxation_volume_at_the_reference_from_the_cell's_pressure_r2SCAN_ang3": -3.8, "clean_fault_r2SCAN": {"energy_mJ_per_m2": 70.6, "expansion_along_the_normal_ang": -0.05, "volume_for_each_site_ang3": 17.01}, "perfect_crystal_r2SCAN": {"space_group": "Pm-3m (221)", "unstrained_cell_to_which_the_indices_refer": {"a_ang": 4.086, "b_ang": 4.086, "c_ang": 4.086, "alpha": 90.0, "beta": 90.0, "gamma": 90.0}, "bulk_modulus_at_fixed_shape_and_sites_GPa": 94}, "structures_r2SCAN": {"about": "The atoms are those nearest the guest, in Å from it, with z along the fault's normal.", "cell_ang": [[8.668, -5.004, 0.0], [0.0, 10.009, 0.0], [0.0, 0.0, 32.944]], "at_a_height_of_0.0_ang": ["Cu 0.000 0.000 0.000", "Al -1.298 2.305 0.000", "Al -2.645 -0.029 0.000", "Al -1.313 -0.872 -2.291", "Al -1.313 -0.872 2.291", "Al 0.099 1.573 -2.291", "Al 0.099 1.573 2.291", "Sc -1.350 -2.587 0.000", "Sc 1.566 2.463 0.000", "Sc 1.551 -0.895 -2.331", "Sc 1.551 -0.895 2.331", "Al 1.530 -2.601 0.000", "Al 3.018 -0.025 0.000", "Al -2.783 1.607 -2.347", "Al -2.783 1.607 2.347", "Al 0.103 -3.392 -2.336", "Al 0.103 -3.392 2.336", "Al 2.989 1.607 -2.336", "Al 2.989 1.607 2.336", "Sc -4.205 2.428 0.000", "Sc -1.339 4.102 -2.313", "Sc -1.339 4.102 2.313", "Sc -4.222 -0.892 -2.313", "Sc -4.222 -0.892 2.313", "Sc -1.335 0.771 -4.683", "Sc -1.335 0.771 4.683", "Al -2.780 -3.398 -2.341", "Al -2.780 -3.398 2.341", "Al 1.552 4.106 -2.341", "Al 1.552 4.106 2.341"], "at_the_reference": ["Cu 0.000 0.000 0.000", "Al 0.016 -1.622 2.294", "Al -1.396 0.825 2.294", "Al -1.401 -2.438 -0.008", "Al -2.812 0.006 -0.008", "Al 1.423 -0.807 -2.310", "Al 0.013 1.636 -2.310", "Al 2.832 0.010 -0.007", "Al 1.424 2.447 -0.007", "Sc -1.443 -0.833 -2.385", "Sc 1.471 -2.520 -0.011", "Sc -1.447 2.534 -0.011", "Sc 1.470 0.849 2.380", "Al -2.885 -1.666 2.354", "Al 0.013 -3.326 -2.361", "Al -2.874 1.674 -2.361", "Al 2.897 -1.659 2.344", "Al 0.012 3.339 2.344", "Al 2.908 1.679 -2.371", "Sc -1.428 -4.154 2.352", "Sc -4.311 0.840 2.352", "Sc -1.424 -0.822 4.705", "Al 1.461 -0.827 4.694", "Al 0.014 1.679 4.694", "Sc -4.322 -2.495 -0.010", "Al -4.320 -0.826 -2.363", "Al -2.875 -3.328 -2.363", "Al 1.462 -4.155 2.350", "Al -2.868 3.343 2.350", "Al -4.322 2.509 -0.008"]}, "run_times": ["r²SCAN relaxation of the perfect crystal, in VASP (4 atoms): 449 s on 16 vCPUs (AMD EPYC).", "a search of a boundary's structures on the learned potential PET-MAD (56 atoms): 53 s on 16 vCPUs (AMD EPYC).", "r²SCAN relaxation of a fault, with single points of it and of the perfect crystal, in VASP (56 atoms): 11,438 s on 32 vCPUs (AMD EPYC).", "a search of a guest's sites and forms on the learned potential PET-MAD (168 atoms): 66 s on 16 vCPUs (AMD EPYC).", "r²SCAN runs of the wide cell without a guest, in VASP, 2 runs (168 atoms): 2,021 to 6,261 s each on 32 vCPUs (AMD EPYC).", "r²SCAN relaxation and single point of a guest at one site, in VASP, 4 runs (168 atoms): 13,781 to 40,129 s each on 32 vCPUs (AMD EPYC).", "PBEsol search for the perfect crystal's volume, in VASP (4 atoms): 79 s on 16 vCPUs (AMD EPYC).", "PBEsol single points on r²SCAN's structures, in VASP, 3 runs (168 atoms): 3,995 to 9,329 s each on 32 vCPUs (AMD EPYC, Intel Xeon).", "RPBE search for the perfect crystal's volume, in VASP (4 atoms): 104 s on 16 vCPUs (AMD EPYC).", "RPBE single points on r²SCAN's structures, in VASP, 3 runs (168 atoms): 4,548 to 8,094 s each on 32 vCPUs (AMD EPYC, Intel Xeon)."]}